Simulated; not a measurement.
{"series": "Pairs of Si on a site of B with a defect on a site of B in zinc-blende BN, at the charge 0", "what_changes": "the partner", "about": "These values are gathered from the members' own records, and the series may have further members that aren't given here. A pair of members is compared in the methods that have both. The methods disagree on it if two put it in opposite orders, each by more than any stated margin, and it's otherwise too close to tell if one is within that margin. Signs are counted likewise. A percentage is null where the mean size is within the margin. Agreement between methods doesn't show that they're right.", "quantities": [{"quantity": "the relaxation volume, in Å³", "methods_and_checks": ["Plane-wave PAW DFT, from supercells' stresses, with each method on its own lattice. Against measurements, and as a share of their mean size, HSE06 missed the volumes of 12 dopants in Si, Ge, GaAs and diamond by 20% on average, the pressure shifts of 16 levels in Si, Ge, GaAs and InP by 19%, and the traceless dipoles of 6 defects in Si and diamond by 26%, with every clear sign right. Most of those levels' shifts are largely the band's own. No other host was checked, and so no oxide or nitride."], "members": [{"member": "Be on a site of B", "HSE06": 9.0, "DD-r²SCAN": 9.0, "r²SCAN": 9.1}, {"member": "C on a site of B", "HSE06": 8.1, "DD-r²SCAN": 8.1, "r²SCAN": 8.3}, {"member": "Mg on a site of B", "HSE06": 16.5, "DD-r²SCAN": 16.4, "r²SCAN": 16.8}, {"member": "Si on a site of B", "HSE06": 14.4, "DD-r²SCAN": 14.3, "r²SCAN": 14.6}, {"member": "a vacancy of B", "HSE06": 7.7, "DD-r²SCAN": 7.7, "r²SCAN": 7.7}], "agreement": {"margin": 0.7, "all methods": {"on_each_member's_sign": {"agree": 5, "disagree": 0}, "on_each_pair's_order": {"agree": 9, "disagree": 0, "too_close_to_tell": 1}}, "DD-r²SCAN against HSE06": {"on_each_member's_sign": {"agree": 5, "disagree": 0}, "on_each_pair's_order": {"agree": 9, "disagree": 0, "too_close_to_tell": 1}, "mean_difference": -0.04, "mean_absolute_difference_as_percent_of_the_mean_size": 0.4, "mean_absolute_difference_in_changes_between_members_as_percent_of_their_mean_size": 1.3}, "r²SCAN against HSE06": {"on_each_member's_sign": {"agree": 5, "disagree": 0}, "on_each_pair's_order": {"agree": 9, "disagree": 0, "too_close_to_tell": 1}, "mean_difference": 0.16, "mean_absolute_difference_as_percent_of_the_mean_size": 1.4, "mean_absolute_difference_in_changes_between_members_as_percent_of_their_mean_size": 2.9}}}]}